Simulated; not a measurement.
{"material": "R-3c TeO₃(01-12) on Cmc2₁ Si₂N₂O(110)", "family": "junctions of semiconductors and insulators", "design": {"substrate": "Si2N2O", "film": "TeO3", "fit": 1}, "method": "One abrupt interface between two stoichiometric slabs in vacuum, at 0 K, with the film strained to the substrate. Indices are on the axes of each space group's standard setting. Each crystal was relaxed beforehand in r²SCAN+rVV10 in VASP. The learned potential PET-MAD ranked its faces and endings, and with D3 chose the arrangement, and but for magnetic metals and some other magnets set the film's thinning and inner displacements and each slab's far face, which DFT holds as they are. r²SCAN+rVV10 in our DFT code (PAW, 480 eV, dipole correction) relaxed up to 6 Å on each side of the interface, and the same atoms of each slab alone, for up to three pairs of endings. The values are those of the pair with the highest work of separation less the cost of its two cuts, which is the potential's less what the bare slabs gain in DFT. Band edges are those of the unstrained bulk crystals in HSE06, plus any spin–orbit shift from r²SCAN in VASP, lined up by the atoms' potentials in each slab's middle, and followed to the interface along any field there.", "check_against_measurements": {"summary": "The valence offsets were compared with published measurements on 103 pairs, whatever face was measured, and the conduction offsets on 40, many of them derived from measured gaps. They were 0.91 and 0.93 eV off (root mean square). Half of the valence offsets were within 0.38 eV, but 19 missed by over 1 eV, and the worst by 3.9 eV. Sorted afterwards, those with a face that is said to be made neutral by a partly filled plane, or with a warning of a field, did no better than predicting no change, and those with a gap of over 6 eV were about 1.2 eV off. The work and the dipole are unchecked. About a fifth of the library was added after this comparison: most of its magnets, ordered alloys and semimetals, every crystal of over 24 atoms, and those with Pr, Nd or a noble gas.", "properties": {"valence offset": {"bar": "missed, with a mean error in a change of 0.92 eV, against a bar of 0.35 and 1.76 for predicting no change", "least_change_taken_as_resolved": "0.95 eV"}, "conduction offset": {"bar": "missed, with a mean error in a change of 0.70 eV, against a bar of 0.35 and 1.42 for predicting no change", "least_change_taken_as_resolved": "0.95 eV"}}}, "known_limit": "Our DFT code often warns that a k-mesh, which is shifted off Γ, lacks the crystal's symmetry. For 107 bulk crystals with that warning, the HSE06 gaps were within 0.1 eV of VASP's. Its effect on the slabs is untested.", "warnings": ["Nothing tests how far the two crystals would react in time, or whether this interface could be grown. Other faces, endings or oxygen contents can give very different values."], "caution": "Some of these results are doubtful; see the notes after them.", "substrate": {"formula": "Si2N2O", "space_group": "Cmc2_1", "lattice_lengths_A": [8.874, 5.489, 4.849], "face": "(110)", "cells_in_the_ending": 1, "outer_planes_before_relaxing": "SiN, O at 0.6 Å, N at 1.2 Å, Si₂ at 1.6 Å", "on_the_relaxed_bare_face": "each element's outermost atom lies at a depth of 0.0 Å for N, 0.4 Å for Si and 0.5 Å for O", "hse06_gap_eV": 6.65, "r2scan_rvv10_gap_without_spin_orbit_coupling_eV": 5.54, "spin_orbit_coupling_included": false, "bare_ionisation_energy_eV": 7.83, "bare_electron_affinity_eV": 1.18}, "film": {"formula": "TeO3", "space_group": "R-3c", "lattice_lengths_A": [4.883, 4.883, 13.041], "face": "(01-12)", "cells_in_the_ending": 1, "outer_planes_before_relaxing": "O, O₂ at 1.3 Å, Te₂ at 1.8 Å, O₂ at 2.3 Å (the cut goes through a plane of O₂, and leaves it partly filled, with O)", "on_the_relaxed_bare_face": "each element's outermost atom lies at a depth of 0.0 Å for O and 1.7 Å for Te", "note": "The lattice lengths are the unstrained crystal's, and the bare levels the strained film's.", "hse06_gap_eV": 3.15, "r2scan_rvv10_gap_without_spin_orbit_coupling_eV": 2.13, "spin_orbit_coupling_included": true, "bare_ionisation_energy_eV": 11.15, "bare_electron_affinity_eV": 8.01}, "fit": "1 cell of TeO₃(01-12) on 1 of Si₂N₂O(110), with [2-1-10] along [001], in 25.3 Å² and 88 atoms; the film is strained by +0.7% and −0.7% in the plane and +0.1% along its normal", "values": {"valence_offset_eV": -0.41, "conduction_offset_eV": -3.91, "work_of_separation_J_per_m2": 2.77, "shortest_distance_across_A": 1.46, "interface_dipole_eV": 2.92, "alignment": "staggered (type II), with the lower conduction edge in TeO₃ and the higher valence edge in Si₂N₂O"}, "standard_errors": {}, "definitions": {"valence_offset_eV": "The film's valence edge less the substrate's.", "conduction_offset_eV": "The film's conduction edge less the substrate's.", "work_of_separation_J_per_m2": "The energy to part the interface into two relaxed slabs, with the film still strained.", "shortest_distance_across_A": "The shortest distance between an atom of the substrate and one of the film.", "interface_dipole_eV": "How far joining raises the film's levels against the substrate's, from where a common vacuum level puts them."}, "search": ["the learned potential PET-MAD, with D3's dispersion, relaxed 32 placings, and has a work of separation of 2.88 J/m² for this one", "Si₂N₂O ends, before relaxing and in one cell of its face, in SiN, O at 0.6 Å, N at 1.2 Å, Si₂ at 1.6 Å", "TeO₃ ends, before relaxing and in one cell of its face, in O, O₂ at 1.3 Å, Te₂ at 1.8 Å, O₂ at 2.3 Å (the cut goes through a plane of O₂, and leaves it partly filled, with O)"], "other_endings": [], "bonding": "shortest distance across 1.46 Å (O–N, the film's atom first); contacts within 1.17 times their covalent radii and 0.7 Å of both atoms' shortest: O–N 4.0 per nm² at 1.46 Å, O–Si 4.0 per nm² at 1.64 Å", "structure": {"cell_A": [[4.849, 0.0, 0.0], [0.0, 5.217, 0.0], [0.0, 0.0, 53.76]], "symbols": "N Si O N Si Si N O Si N N Si O N Si Si N O Si N N Si O N Si Si N O Si N N Si O N Si Si N O Si N O O O Te Te O O O O O O Te Te O O O O O O Te Te O O O O O O Te Te O O O O O O Te Te O O O O O O Te Te O O O", "substrate_atoms": 40, "positions_from_the_learned_potential_A": [[0.73, 2.26, 7.2], [2.23, 2.62, 7.62], [2.81, 4.1, 7.73], [3.18, 1.46, 8.36], [0.03, 1.68, 8.6], [2.43, 0.01, 8.88], [0.75, 0.19, 9.17], [0.22, 2.77, 9.84], [4.85, 4.31, 10.29], [3.17, 4.71, 10.35], [0.75, 4.51, 11.83], [2.42, 4.88, 11.89], [2.68, 1.17, 12.42], [3.17, 3.77, 12.98], [4.85, 4.01, 13.3], [2.42, 2.33, 13.54], [0.75, 2.56, 13.85], [0.25, 5.16, 14.41], [4.85, 1.45, 14.95], [3.17, 1.84, 15.01], [0.75, 1.61, 16.49], [2.42, 1.99, 16.55], [2.68, 3.5, 17.09], [3.17, 0.89, 17.65], [4.85, 1.12, 17.97], [2.42, 4.66, 18.2], [0.75, 4.89, 18.52], [0.25, 2.27, 19.08], [4.85, 3.78, 19.62], [3.18, 4.17, 19.68], [0.75, 3.94, 21.15], [2.42, 4.35, 21.22], [2.66, 0.67, 21.69], [3.17, 3.27, 22.33], [0.01, 3.48, 22.64], [2.4, 1.8, 22.83], [0.75, 2.04, 23.2], [0.35, 4.66, 23.7], [4.85, 0.91, 24.26], [3.15, 1.18, 24.25], [2.31, 1.04, 46.56], [4.84, 1.98, 45.29], [0.65, 4.56, 45.39], [1.66, 0.98, 44.88], [4.11, 3.58, 44.54], [3.19, 5.19, 44.14], [2.45, 2.69, 44.25], [0.04, 3.42, 42.85], [0.97, 0.82, 43.02], [2.53, 4.24, 41.67], [3.25, 1.65, 41.69], [4.09, 3.28, 41.1], [1.67, 0.67, 41.18], [0.83, 2.32, 40.64], [0.09, 4.92, 40.63], [2.35, 0.51, 39.35], [3.41, 3.12, 39.35], [0.1, 1.32, 38.07], [0.82, 3.92, 38.06], [1.67, 0.37, 37.57], [4.09, 2.98, 37.57], [3.25, 4.64, 37.09], [2.52, 2.02, 37.08], [4.78, 2.83, 35.8], [0.99, 0.22, 35.8], [2.52, 3.64, 34.51], [3.25, 1.02, 34.51], [4.09, 2.68, 34.02], [1.67, 0.08, 34.02], [0.83, 1.74, 33.53], [0.09, 4.34, 33.53], [2.35, 5.15, 32.25], [3.41, 2.53, 32.25], [0.1, 0.74, 30.96], [0.82, 3.34, 30.96], [1.67, 4.99, 30.45], [4.09, 2.38, 30.47], [3.25, 4.03, 29.93], [2.52, 1.42, 29.95], [4.82, 2.25, 28.67], [0.93, 4.9, 28.62], [2.33, 2.87, 27.67], [3.31, 0.36, 27.53], [3.9, 2.04, 27.0], [1.67, 4.5, 26.91], [0.38, 1.09, 25.83], [4.74, 3.6, 26.39], [2.84, 2.17, 25.28]], "relaxed_positions_A": [[0.73, 2.26, 7.2], [2.23, 2.62, 7.62], [2.81, 4.1, 7.73], [3.18, 1.46, 8.36], [0.03, 1.68, 8.6], [2.43, 0.01, 8.88], [0.75, 0.19, 9.17], [0.22, 2.77, 9.84], [4.85, 4.31, 10.29], [3.17, 4.71, 10.35], [0.75, 4.51, 11.83], [2.42, 4.88, 11.89], [2.68, 1.17, 12.42], [3.17, 3.77, 12.98], [4.85, 4.01, 13.3], [2.42, 2.33, 13.54], [0.75, 2.56, 13.85], [0.25, 5.16, 14.41], [4.85, 1.45, 14.95], [3.17, 1.84, 15.01], [0.75, 1.61, 16.49], [2.42, 1.99, 16.55], [2.68, 3.5, 17.09], [3.17, 0.89, 17.65], [4.85, 1.12, 17.97], [2.42, 4.66, 18.2], [0.75, 4.89, 18.52], [0.25, 2.27, 19.08], [4.85, 3.78, 19.61], [3.17, 4.17, 19.68], [0.75, 3.95, 21.16], [2.42, 4.35, 21.22], [2.67, 0.67, 21.71], [3.17, 3.27, 22.34], [0.0, 3.48, 22.64], [2.4, 1.81, 22.84], [0.74, 2.04, 23.2], [0.33, 4.65, 23.73], [4.84, 0.91, 24.26], [3.14, 1.19, 24.27], [2.32, 1.02, 46.55], [4.85, 1.96, 45.28], [0.66, 4.53, 45.39], [1.67, 0.96, 44.88], [4.12, 3.55, 44.53], [3.2, 5.16, 44.14], [2.46, 2.67, 44.25], [0.05, 3.4, 42.85], [0.98, 0.8, 43.01], [2.54, 4.21, 41.67], [3.26, 1.62, 41.69], [4.1, 3.25, 41.1], [1.67, 0.65, 41.18], [0.83, 2.29, 40.63], [0.1, 4.9, 40.63], [2.36, 0.49, 39.35], [3.42, 3.09, 39.35], [0.1, 1.29, 38.06], [0.83, 3.9, 38.06], [1.68, 0.34, 37.57], [4.1, 2.95, 37.57], [3.26, 4.61, 37.08], [2.52, 2.0, 37.08], [4.78, 2.8, 35.79], [1.0, 0.19, 35.79], [2.53, 3.61, 34.51], [3.26, 1.0, 34.51], [4.1, 2.66, 34.02], [1.68, 0.05, 34.02], [0.83, 1.71, 33.53], [0.1, 4.32, 33.52], [2.36, 5.12, 32.24], [3.42, 2.51, 32.24], [0.1, 0.71, 30.96], [0.83, 3.32, 30.95], [1.67, 4.96, 30.45], [4.11, 2.35, 30.47], [3.25, 3.99, 29.97], [2.53, 1.39, 29.98], [4.81, 2.21, 28.69], [0.97, 4.88, 28.64], [2.35, 2.85, 27.68], [3.31, 0.34, 27.55], [3.91, 2.01, 27.01], [1.7, 4.46, 26.91], [0.37, 1.06, 25.85], [4.77, 3.57, 26.44], [2.83, 2.15, 25.33]], "largest_force_eV_per_A": 0.065}, "notes_on_the_results": {"warnings": ["Alone, the slab of TeO₃ has states deep in its gap, as a face that isn't fully reconstructed does. Its bare levels, the dipole and the work may therefore be far from a real surface's, and so may the line-up where the crystals hardly bond.", "The crystals have begun to react or mix, and the values include that. These atoms have lost at least half of their shortest bonds to their own crystal, and are bonded to the other: 1 O of TeO₃ (from Te to Si)."]}, "run_times": ["structure search with the learned potential PET-MAD and D3 (88 atoms): 271 s on 16 vCPUs (AMD EPYC).", "r²SCAN+rVV10 potentials and edges of a bulk crystal in our DFT code, 2 runs (8 to 10 atoms): 7 to 12 s each on 16 vCPUs (AMD EPYC, Intel Xeon).", "HSE06 band edges of a bulk crystal in our DFT code, 2 runs (8 to 10 atoms): 7 to 11 s each on 16 vCPUs (AMD EPYC).", "r²SCAN+rVV10 relaxation of a slab in our DFT code, 3 runs (40 to 88 atoms): 29 to 279 s each on 16 vCPUs (AMD EPYC, Intel Xeon).", "r²SCAN+rVV10 single point of a slab in our DFT code, 3 runs (40 to 88 atoms): 11 to 101 s each on 16 vCPUs (AMD EPYC, Intel Xeon)."]}